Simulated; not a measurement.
{"formula": "Cu2MoTe4", "space_group": "I-42m", "property": "effective masses", "method": {"name": "r²SCAN+rVV10 without spin–orbit coupling or phonons, as the bare bands' conductivity masses, averaged over each edge's carriers at 300 K", "program": "The DFT code and BoltzTraP2 26.3.1", "known_error": "In our tests against HSE06 with spin–orbit coupling, r²SCAN's mean masses were 8% off for the electrons of 12 semiconductors and 13% off for the holes of nine, which were mostly too light."}, "notes": ["A carrier's mass is the harmonic mean over directions.", "The distance to the next band is the least at one k-point, among the states within 0.1 eV of the edge.", "Spin–orbit coupling on its heavy atoms can change the masses markedly.", "Coordinates of k are in the reciprocal axes of the conventional cell.", "The remaining notes are on the crystal's structure and ground state.", "r²SCAN+rVV10 puts Cu's and Ag's filled d levels too high, so such a compound's gap is typically 0.6 to 1.1 eV too narrow, and can close."], "structure": {"cell": {"a": 5.726, "c": 11.769}, "sites": [["Cu", "4c", 0, 0.5, 0], ["Mo", "2a", 0, 0, 0], ["Te", "8i", 0.2514, 0.2514, 0.1331]], "relaxed_in": "r²SCAN+rVV10", "starting_structure": "a guess, made by putting other elements into a structure that a learned potential had relaxed, and scaling its cell"}, "values": {"electron_mass_mₑ": 1.1, "electron_masses_by_direction_mₑ": {"in the ab plane": 1.0, "along c": 1.4}, "electron_density_of_states_mass_mₑ": 1.5, "effective_density_of_conduction_states_at_300_K_per_cm3": 4.7e+19, "conduction_bottom_at": "zone-boundary point k = (0, 0, 1)", "distance_to_the_next_conduction_band_eV": 0.01, "hole_mass_mₑ": 0.64, "hole_masses_by_direction_mₑ": {"in the ab plane": 0.5, "along c": 1.5}, "hole_density_of_states_mass_mₑ": 1.3, "effective_density_of_valence_states_at_300_K_per_cm3": 3.6e+19, "valence_top_at": "zone-boundary point k = (0.5, 0.5, 0)", "distance_to_the_next_valence_band_eV": 0.0}, "ground_state": {"method": "r²SCAN+rVV10", "program": "dft", "energy_above_hull_meV_per_atom": 53, "magnetic_order": "none"}, "run_times": {"this_property": ["r²SCAN+rVV10 single point with band energies (7 atoms, 147 k-points, bands at 30 k-points): 13 s on 4 vCPUs (AMD EPYC).", "r²SCAN+rVV10 single point with band energies, 5 runs (7 atoms, 147 k-points): from 15 s (bands at 129 k-points) to 21 s (bands at 320 k-points) on 16 vCPUs (AMD EPYC), summing to 90 s.", "BoltzTraP2, band interpolation and Boltzmann transport (7 atoms, 5 bands, 555 irreducible k-points): 16 s on 4 vCPUs (AMD EPYC).", "Together these used 26 vCPU-minutes."]}}